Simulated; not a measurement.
{"material": "Pm-3m LaZn(110) on P2₁/c Ca₃WO₆(001)", "family": "metals on semiconductors and insulators", "design": {"substrate": "Ca3WO6", "film": "LaZn", "fit": 1}, "method": "One abrupt interface between two stoichiometric slabs in vacuum, at 0 K, with the film strained to the substrate. Indices are on the axes of each space group's standard setting. Each crystal was relaxed beforehand in r²SCAN+rVV10 in VASP. The learned potential PET-MAD ranked its faces and endings, and with D3 chose the arrangement, and but for magnetic metals and some other magnets set the film's thinning and inner displacements and each slab's far face, which DFT holds as they are. r²SCAN+rVV10 in our DFT code (PAW, 480 eV, dipole correction) relaxed up to 6 Å on each side of the interface, and the same atoms of each slab alone, for up to three pairs of endings. The values are those of the pair with the highest work of separation less the cost of its two cuts, which is the potential's less what the bare slabs gain in DFT. Band edges are those of the unstrained bulk crystals in HSE06, plus any spin–orbit shift from r²SCAN in VASP, lined up by the atoms' potentials in each slab's middle, and followed to the interface along any field there.", "check_against_measurements": {"summary": "The barriers were compared with published measurements on 249 pairs, whatever face was measured and with a pair's two barriers related by its measured gap, and were 0.45 eV off for electrons and 0.53 for holes (root mean square), with the largest misses on wide gaps. Their differences between two substrates under one metal beat predicting none, though for electrons only narrowly without the gaps of over 5 eV, but those between two metals on one substrate didn't: they were 0.44 eV off against 0.38, though 70% of those measured at 0.2 eV or more had the right sign. The works were compared with those of 62 pairs, mostly from liquid drops on ceramics or glass and then raised by 28% (the median by which the solid metals' calculated surface energies exceed their liquids' measured surface tensions), and were 0.76 J/m² too high on average, most of all on nitrides, SiC and diamond, and their differences were worse than predicting none (1.04 against 0.54 J/m²). The dipole is unchecked. Where two metals' barriers were calculated to differ by 0.65 eV or more, the measured difference was typically a third of that, so a ranking of metals is the calculation's, and may not hold in real contacts. The 25 electron barriers that were calculated at 0.6 eV or less, with 1.5 eV or more for holes, were 0.5 eV too low on average. About a fifth of the library was added after this comparison: most of its magnets, ordered alloys and semimetals, every crystal of over 24 atoms, and those with Pr, Nd or a noble gas. Eleven electron barriers with those metals, seven of them Cr's, were then 0.77 eV off, or 0.43 without Cr on BN, which was 2.2 eV too low. Three more were stopped unfinished.", "properties": {"electron barrier": {"bar": "missed, with an error in a change of substrate of 0.63 eV, against a bar of 0.40 and 1.31 for predicting no change", "least_change_taken_as_resolved": "0.65 eV"}, "hole barrier": {"bar": "missed, with an error in a change of substrate of 0.80 eV, against a bar of 0.40 and 1.71 for predicting no change", "least_change_taken_as_resolved": "0.8 eV"}}, "failed": {"a barrier's change between two metals on one substrate": "an error of 0.44 eV, against a bar of 0.40 and 0.38 for predicting no change", "work of separation": "an error in a change of 1.04 J/m², against a bar of 0.45 and 0.54 for predicting no change"}}, "known_limit": "Against measurements of liquid metals on crystals with a gap, this method's works of separation did worse than predicting no change. They are those of ideal, clean faces, and can be many times the measured ones, above all on diamond, SiC and nitrides.", "warnings": ["Nothing tests how far the two crystals would react in time, or whether this interface could be grown. Other faces, endings or oxygen contents can give very different values."], "substrate": {"formula": "Ca3WO6", "space_group": "P2_1/c", "lattice_lengths_A": [5.518, 5.811, 9.664], "face": "(001)", "cells_in_the_ending": 1, "outer_planes_before_relaxing": "O₂, CaW at 0.6 Å, O₂ at 1.1 Å, Ca₂O at 2.5 Å", "on_the_relaxed_bare_face": "each element's outermost atom lies at a depth of 0.0 Å for O, 0.5 Å for Ca and 1.0 Å for W", "hse06_gap_eV": 4.62, "r2scan_rvv10_gap_without_spin_orbit_coupling_eV": 3.63, "spin_orbit_coupling_included": true, "bare_ionisation_energy_eV": 6.94, "bare_electron_affinity_eV": 2.32}, "film": {"formula": "LaZn", "space_group": "Pm-3m", "lattice_lengths_A": [3.736, 3.736, 3.736], "face": "(110)", "cells_in_the_ending": 1, "outer_planes_before_relaxing": "LaZn, LaZn at 2.6 Å", "on_the_relaxed_bare_face": "each element's outermost atom lies at a depth of 0.0 Å for La and 0.0 Å for Zn", "note": "The lattice lengths are the unstrained crystal's, and the bare levels the strained film's.", "bare_work_function_eV": 3.17}, "fit": "3 cells of LaZn(110) on 2 of Ca₃WO₆(001), with [1-10] along [100], in 64.1 Å² and 130 atoms; the film is strained by +4.4% and +3.7% in the plane and −3.5% along its normal", "values": {"electron_barrier_eV": 0.56, "hole_barrier_eV": 4.06, "work_of_separation_J_per_m2": 1.41, "shortest_distance_across_A": 2.22, "interface_dipole_eV": 0.29}, "standard_errors": {}, "definitions": {"electron_barrier_eV": "The substrate's conduction edge less the Fermi level.", "hole_barrier_eV": "The Fermi level less the substrate's valence edge.", "work_of_separation_J_per_m2": "The energy to part the interface into two relaxed slabs, with the film still strained.", "shortest_distance_across_A": "The shortest distance between an atom of the substrate and one of the film.", "interface_dipole_eV": "How far joining raises the film's levels against the substrate's, from where a common vacuum level puts them."}, "search": ["the learned potential PET-MAD, with D3's dispersion, relaxed 32 placings of 2 pairs of endings, and has a work of separation of 1.40 J/m² for this one", "Ca₃WO₆ ends, before relaxing and in one cell of its face, in O₂, CaW at 0.6 Å, O₂ at 1.1 Å, Ca₂O at 2.5 Å", "LaZn ends, before relaxing and in one cell of its face, in LaZn, LaZn at 2.6 Å"], "other_endings": ["in the same DFT with Ca₃WO₆ ending in Ca₂O, O at 0.4 Å, O₂ at 1.7 Å, CaW at 2.2 Å, which ranks 0.13 J/m² behind: electron barrier 0.20 eV, hole barrier 4.42 eV, dipole +1.46 eV and work of separation 1.28 J/m², with a bare ionisation energy of 6.13 eV for Ca₃WO₆ and La–O nearest across (its joined cell's furthest atom, of La, moved 1.12 Å; less sure, for charge in r²SCAN's own bands)"], "bonding": "shortest distance across 2.22 Å (La–O, the film's atom first); contacts within 1.17 times their covalent radii and 0.7 Å of both atoms' shortest: La–O 7.8 per nm² at 2.22–2.49 Å, La–W 1.6 per nm² at 3.01 Å, Zn–Ca 3.1 per nm² at 3.22–3.38 Å", "structure": {"cell_A": [[5.518, 0.0, 0.0], [0.0, 11.623, 0.0], [0.0, 0.0, 44.8]], "symbols": "O Ca Ca O O O Ca W O O O Ca Ca O O O Ca W O O O Ca Ca O O O Ca W O O O Ca Ca O O O Ca W O O O Ca Ca O O O Ca W O O O Ca Ca O O O Ca W O O O Ca Ca O O O Ca W O O O Ca Ca O O O Ca W O O O Ca Ca O O O Ca W O O O Ca Ca O O O Ca W O O La Zn La Zn La Zn La Zn La Zn La Zn La Zn La Zn La Zn La Zn La Zn La Zn La Zn La Zn La Zn", "substrate_atoms": 100, "positions_from_the_learned_potential_A": [[0.67, 5.48, 6.92], [2.68, 0.31, 7.27], [0.25, 3.37, 7.29], [2.39, 2.6, 7.25], [3.77, 4.55, 8.54], [4.56, 1.98, 8.72], [0.07, 0.02, 9.05], [2.93, 2.91, 9.05], [1.3, 3.88, 9.43], [2.03, 1.23, 9.53], [3.48, 3.2, 10.88], [0.18, 2.56, 11.0], [2.76, 5.46, 11.1], [4.96, 0.32, 11.26], [0.99, 4.21, 12.48], [1.65, 1.02, 12.64], [2.83, 2.91, 13.04], [0.07, 0.0, 13.04], [4.02, 4.8, 13.45], [4.67, 1.6, 13.61], [0.7, 5.5, 14.84], [2.91, 0.35, 14.99], [5.49, 3.25, 15.08], [2.18, 2.59, 15.23], [3.73, 4.51, 16.46], [4.38, 1.89, 16.62], [0.05, 0.0, 17.03], [2.81, 2.91, 17.03], [1.24, 3.92, 17.43], [1.89, 1.3, 17.59], [3.44, 3.22, 18.82], [0.13, 2.56, 18.97], [2.7, 5.46, 19.07], [4.91, 0.31, 19.22], [0.95, 4.21, 20.44], [1.6, 1.02, 20.61], [2.76, 2.9, 20.93], [0.03, 11.62, 20.98], [3.97, 4.78, 21.44], [4.55, 1.58, 21.52], [0.65, 5.5, 22.84], [2.93, 0.23, 22.87], [5.32, 3.31, 22.84], [1.89, 2.47, 23.19], [3.81, 4.4, 24.32], [4.23, 1.83, 24.38], [0.06, 0.17, 25.04], [2.74, 2.93, 24.73], [1.52, 4.08, 25.6], [2.14, 1.58, 25.98], [0.67, 11.29, 6.92], [2.68, 6.12, 7.27], [0.25, 9.18, 7.29], [2.39, 8.41, 7.25], [3.77, 10.36, 8.54], [4.56, 7.8, 8.72], [0.07, 5.83, 9.05], [2.93, 8.72, 9.05], [1.3, 9.69, 9.43], [2.03, 7.05, 9.53], [3.48, 9.01, 10.88], [0.18, 8.37, 11.0], [2.76, 11.27, 11.1], [4.96, 6.13, 11.26], [0.99, 10.02, 12.48], [1.65, 6.83, 12.64], [2.83, 8.72, 13.04], [0.07, 5.81, 13.04], [4.02, 10.61, 13.45], [4.67, 7.42, 13.61], [0.7, 11.31, 14.84], [2.91, 6.16, 14.99], [5.49, 9.06, 15.08], [2.18, 8.41, 15.23], [3.73, 10.32, 16.46], [4.38, 7.7, 16.62], [0.05, 5.81, 17.03], [2.81, 8.72, 17.03], [1.24, 9.73, 17.43], [1.89, 7.11, 17.59], [3.44, 9.03, 18.82], [0.13, 8.37, 18.97], [2.7, 11.28, 19.07], [4.91, 6.12, 19.22], [0.95, 10.02, 20.44], [1.6, 6.81, 20.65], [2.79, 8.71, 20.96], [0.02, 5.83, 21.0], [4.0, 10.55, 21.41], [4.61, 7.41, 21.55], [0.66, 11.37, 22.82], [2.85, 6.21, 22.96], [5.44, 9.1, 22.97], [2.1, 8.52, 23.18], [3.95, 10.32, 24.42], [4.3, 7.65, 24.46], [0.02, 5.86, 25.11], [2.9, 8.81, 24.92], [1.56, 10.06, 25.55], [1.84, 7.25, 25.53], [2.04, 10.92, 37.88], [4.79, 1.24, 37.85], [4.8, 10.92, 35.37], [2.03, 1.24, 35.46], [2.04, 10.92, 32.88], [4.8, 1.24, 32.88], [5.06, 10.73, 30.34], [2.17, 1.16, 30.23], [2.34, 11.15, 27.45], [4.97, 1.1, 28.16], [2.04, 3.17, 37.88], [4.79, 5.11, 37.85], [4.8, 3.17, 35.37], [2.03, 5.11, 35.46], [2.04, 3.17, 32.88], [4.8, 5.11, 32.88], [4.8, 3.09, 30.49], [2.34, 5.18, 30.28], [1.66, 3.3, 27.82], [4.44, 5.1, 28.17], [2.04, 7.05, 37.88], [4.79, 8.99, 37.85], [4.8, 7.05, 35.37], [2.03, 8.98, 35.46], [2.04, 7.05, 32.88], [4.8, 8.98, 32.88], [4.97, 7.03, 30.39], [2.37, 9.12, 30.26], [1.97, 7.28, 27.78], [4.45, 8.95, 27.68]], "relaxed_positions_A": [[0.67, 5.48, 6.92], [2.68, 0.31, 7.27], [0.25, 3.37, 7.29], [2.39, 2.6, 7.25], [3.77, 4.55, 8.54], [4.56, 1.98, 8.72], [0.07, 0.02, 9.05], [2.93, 2.91, 9.05], [1.3, 3.88, 9.43], [2.03, 1.23, 9.53], [3.48, 3.2, 10.88], [0.18, 2.56, 11.0], [2.76, 5.46, 11.1], [4.96, 0.32, 11.26], [0.99, 4.21, 12.48], [1.65, 1.02, 12.64], [2.83, 2.91, 13.04], [0.07, 0.0, 13.04], [4.02, 4.8, 13.45], [4.67, 1.6, 13.61], [0.7, 5.5, 14.84], [2.91, 0.35, 14.99], [5.49, 3.25, 15.08], [2.18, 2.59, 15.23], [3.73, 4.51, 16.46], [4.38, 1.89, 16.62], [0.05, 0.0, 17.03], [2.81, 2.91, 17.03], [1.24, 3.92, 17.43], [1.89, 1.3, 17.59], [3.44, 3.22, 18.82], [0.13, 2.56, 18.97], [2.7, 5.46, 19.07], [4.91, 0.31, 19.22], [0.95, 4.21, 20.44], [1.59, 1.04, 20.56], [2.77, 2.9, 21.02], [0.04, 11.64, 21.0], [3.97, 4.79, 21.44], [4.6, 1.6, 21.56], [0.66, 5.54, 22.81], [2.94, 0.29, 22.96], [5.45, 3.32, 23.0], [1.92, 2.36, 23.25], [3.82, 4.49, 24.35], [4.3, 1.85, 24.43], [0.15, 0.22, 24.99], [2.86, 2.99, 24.78], [1.28, 3.96, 25.29], [2.05, 1.34, 25.9], [0.67, 11.29, 6.92], [2.68, 6.12, 7.27], [0.25, 9.18, 7.29], [2.39, 8.41, 7.25], [3.77, 10.36, 8.54], [4.56, 7.8, 8.72], [0.07, 5.83, 9.05], [2.93, 8.72, 9.05], [1.3, 9.69, 9.43], [2.03, 7.05, 9.53], [3.48, 9.01, 10.88], [0.18, 8.37, 11.0], [2.76, 11.27, 11.1], [4.96, 6.13, 11.26], [0.99, 10.02, 12.48], [1.65, 6.83, 12.64], [2.83, 8.72, 13.04], [0.07, 5.81, 13.04], [4.02, 10.61, 13.45], [4.67, 7.42, 13.61], [0.7, 11.31, 14.84], [2.91, 6.16, 14.99], [5.49, 9.06, 15.08], [2.18, 8.41, 15.23], [3.73, 10.32, 16.46], [4.38, 7.7, 16.62], [0.05, 5.81, 17.03], [2.81, 8.72, 17.03], [1.24, 9.73, 17.43], [1.89, 7.11, 17.59], [3.44, 9.03, 18.82], [0.13, 8.37, 18.97], [2.7, 11.28, 19.07], [4.91, 6.12, 19.22], [0.95, 10.02, 20.44], [1.59, 6.83, 20.59], [2.79, 8.71, 20.97], [0.02, 5.83, 21.02], [4.0, 10.59, 21.42], [4.61, 7.43, 21.54], [0.69, 11.35, 22.79], [2.87, 6.21, 22.99], [5.49, 9.11, 22.95], [2.07, 8.41, 23.14], [3.99, 10.32, 24.43], [4.36, 7.7, 24.4], [0.05, 5.9, 25.09], [2.92, 8.83, 24.8], [1.52, 10.0, 25.35], [1.94, 7.15, 25.41], [2.0, 10.97, 37.79], [4.76, 1.28, 37.77], [4.76, 10.97, 35.29], [2.0, 1.28, 35.37], [2.0, 10.97, 32.79], [4.76, 1.28, 32.79], [5.07, 10.89, 30.18], [2.37, 1.26, 30.15], [2.22, 11.07, 27.37], [4.65, 1.33, 28.02], [2.0, 3.22, 37.79], [4.76, 5.16, 37.77], [4.76, 3.22, 35.29], [2.0, 5.16, 35.37], [2.0, 3.22, 32.79], [4.76, 5.16, 32.79], [5.01, 3.18, 30.4], [2.39, 5.11, 30.16], [1.69, 3.17, 27.55], [4.5, 5.03, 28.0], [2.0, 7.1, 37.79], [4.76, 9.03, 37.77], [4.76, 7.09, 35.29], [2.0, 9.03, 35.37], [2.0, 7.1, 32.79], [4.76, 9.03, 32.79], [5.02, 7.1, 30.23], [2.41, 9.12, 30.2], [2.15, 7.22, 27.63], [4.65, 9.03, 27.64]], "largest_force_eV_per_A": 0.022}, "run_times": ["structure search with the learned potential PET-MAD and D3 (130 atoms): 297 s on 16 vCPUs (AMD EPYC).", "r²SCAN+rVV10 potentials and edges of a bulk crystal in our DFT code (20 atoms): 10 s on 16 vCPUs (Intel Xeon).", "HSE06 band edges of a bulk crystal in our DFT code (20 atoms): 14 s on 60 vCPUs (Intel Xeon).", "r²SCAN+rVV10 relaxation of a slab in our DFT code, 4 runs (100 to 130 atoms): 114 to 1,900 s each on 16 vCPUs (Intel Xeon).", "r²SCAN+rVV10 single point of a slab in our DFT code, 4 runs (100 to 130 atoms): 177 to 598 s each on 16 vCPUs (Intel Xeon).", "r²SCAN+rVV10 relaxation of a slab in our DFT code (30 atoms): 131 s on 16 vCPUs (Intel Xeon).", "r²SCAN+rVV10 single point of a slab in our DFT code (30 atoms): 136 s on 16 vCPUs (Intel Xeon)."]}